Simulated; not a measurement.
{"material": "Fddd TiSi₂(010) on Fm-3m PbSe(110)", "family": "metals on semiconductors and insulators", "design": {"substrate": "PbSe", "film": "TiSi2", "fit": 1}, "method": "One abrupt interface between two stoichiometric slabs in vacuum, at 0 K, with the film strained to the substrate. Indices are on the axes of each space group's standard setting. Each crystal was relaxed beforehand in r²SCAN+rVV10 in VASP. The learned potential PET-MAD ranked its faces and endings, and with D3 chose the arrangement, and but for magnetic metals and some other magnets set the film's thinning and inner displacements and each slab's far face, which DFT holds as they are. r²SCAN+rVV10 in our DFT code (PAW, 480 eV, dipole correction) relaxed up to 6 Å on each side of the interface, and the same atoms of each slab alone, for up to three pairs of endings. The values are those of the pair with the highest work of separation less the cost of its two cuts, which is the potential's less what the bare slabs gain in DFT. Band edges are those of the unstrained bulk crystals in HSE06, plus any spin–orbit shift, lined up by the atoms' potentials in each slab's middle, and followed to the interface along any field there. The spin–orbit shifts of PbSe are HSE06's own, on that build. They're how far the whole zone's edges move, against the mean potential, when the coupling is turned on.", "check_against_measurements": {"summary": "The barriers were compared with published measurements on 249 pairs, whatever face was measured and with a pair's two barriers related by its measured gap, and were 0.45 eV off for electrons and 0.53 for holes (root mean square), with the largest misses on wide gaps. Their differences between two substrates under one metal beat predicting none, though for electrons only narrowly without the gaps of over 5 eV, but those between two metals on one substrate didn't: they were 0.44 eV off against 0.38, though 70% of those measured at 0.2 eV or more had the right sign. The works were compared with those of 62 pairs, mostly from liquid drops on ceramics or glass and then raised by 28% (the median by which the solid metals' calculated surface energies exceed their liquids' measured surface tensions), and were 0.76 J/m² too high on average, most of all on nitrides, SiC and diamond, and their differences were worse than predicting none (1.04 against 0.54 J/m²). The dipole is unchecked. Where two metals' barriers were calculated to differ by 0.65 eV or more, the measured difference was typically a third of that, so a ranking of metals is the calculation's, and may not hold in real contacts. The 25 electron barriers that were calculated at 0.6 eV or less, with 1.5 eV or more for holes, were 0.5 eV too low on average. About a fifth of the library was added after this comparison: most of its magnets, ordered alloys and semimetals, every crystal of over 24 atoms, and those with Pr, Nd or a noble gas. Eleven electron barriers with those metals, seven of them Cr's, were then 0.77 eV off, or 0.43 without Cr on BN, which was 2.2 eV too low. Three more were stopped unfinished.", "properties": {"electron barrier": {"bar": "missed, with an error in a change of substrate of 0.63 eV, against a bar of 0.40 and 1.31 for predicting no change", "least_change_taken_as_resolved": "0.65 eV"}, "hole barrier": {"bar": "missed, with an error in a change of substrate of 0.80 eV, against a bar of 0.40 and 1.71 for predicting no change", "least_change_taken_as_resolved": "0.8 eV"}}, "failed": {"a barrier's change between two metals on one substrate": "an error of 0.44 eV, against a bar of 0.40 and 0.38 for predicting no change", "work of separation": "an error in a change of 1.04 J/m², against a bar of 0.45 and 0.54 for predicting no change"}}, "known_limit": "Against measurements of liquid metals on crystals with a gap, this method's works of separation did worse than predicting no change. They are those of ideal, clean faces, and can be many times the measured ones, above all on diamond, SiC and nitrides. Our DFT code often warns that a k-mesh, which is shifted off Γ, lacks the crystal's symmetry. For 107 bulk crystals with that warning, the HSE06 gaps were within 0.1 eV of VASP's. Its effect on the slabs is untested.", "warnings": ["Nothing tests how far the two crystals would react in time, or whether this interface could be grown. Other faces, endings or oxygen contents can give very different values."], "caution": "Some of these results are doubtful; see the notes after them.", "substrate": {"formula": "PbSe", "space_group": "Fm-3m", "lattice_lengths_A": [6.145, 6.145, 6.145], "face": "(110)", "cells_in_the_ending": 1, "outer_planes_before_relaxing": "PbSe, PbSe at 2.2 Å", "on_the_relaxed_bare_face": "each element's outermost atom lies at a depth of 0.0 Å for Se and 0.1 Å for Pb", "hse06_gap_eV": 0.15, "r2scan_rvv10_gap_without_spin_orbit_coupling_eV": 0.57, "spin_orbit_coupling_included": true, "bare_ionisation_energy_eV": 4.68, "bare_electron_affinity_eV": 4.52}, "film": {"formula": "TiSi2", "space_group": "Fddd", "lattice_lengths_A": [4.777, 8.226, 8.508], "face": "(010)", "cells_in_the_ending": 1, "outer_planes_before_relaxing": "Si, Ti at 0.7 Å, Si at 1.4 Å, Si at 2.1 Å", "on_the_relaxed_bare_face": "each element's outermost atom lies at a depth of 0.0 Å for Si and 0.6 Å for Ti", "note": "The lattice lengths are the unstrained crystal's, and the bare levels the strained film's.", "bare_work_function_eV": 4.59}, "fit": "5 cells of TiSi₂(010) on 4 of PbSe(110), with [001] along [1-10], in 106.8 Å² and 178 atoms; the film is strained by +2.9% and +2.1% in the plane and −0.4% along its normal", "values": {"electron_barrier_eV": null, "hole_barrier_eV": null, "work_of_separation_J_per_m2": 1.1, "shortest_distance_across_A": 2.42, "interface_dipole_eV": null}, "standard_errors": {"electron_barrier_eV": null, "hole_barrier_eV": null, "interface_dipole_eV": null}, "definitions": {"electron_barrier_eV": "The substrate's conduction edge less the Fermi level.", "hole_barrier_eV": "The Fermi level less the substrate's valence edge.", "work_of_separation_J_per_m2": "The energy to part the interface into two relaxed slabs, with the film still strained.", "shortest_distance_across_A": "The shortest distance between an atom of the substrate and one of the film.", "interface_dipole_eV": "How far joining raises the film's levels against the substrate's, from where a common vacuum level puts them.", "standard_errors": "Rough allowances for tied endings, a field in a slab, charge in r²SCAN's bands or a semimetal's gap on the k-mesh. They aren't statistical, and leave out the method's own error."}, "search": ["the learned potential PET-MAD, with D3's dispersion, relaxed 32 placings, and has a work of separation of 1.25 J/m² for this one", "PbSe ends, before relaxing and in one cell of its face, in PbSe, PbSe at 2.2 Å", "TiSi₂ ends, before relaxing and in one cell of its face, in Si, Ti at 0.7 Å, Si at 1.4 Å, Si at 2.1 Å"], "other_endings": [], "bonding": "shortest distance across 2.42 Å (Si–Se, the film's atom first); contacts within 1.17 times their covalent radii and 0.7 Å of both atoms' shortest: Si–Se 0.9 per nm² at 2.42 Å, Ti–Se 4.7 per nm² at 2.60–3.08 Å, Si–Pb 2.8 per nm² at 2.87–2.98 Å, Ti–Pb 3.7 per nm² at 2.88–3.32 Å", "structure": {"cell_A": [[-8.69, 0.0, 0.0], [-4.345, -12.29, 0.0], [0.0, 0.0, 48.0]], "symbols": "Pb Se Pb Se Pb Se Pb Se Pb Se Pb Se Pb Se Pb Se Pb Se Pb Se Pb Se Pb Se Pb Se Pb Se Pb Se Pb Se Pb Se Pb Se Pb Se Pb Se Pb Se Pb Se Pb Se Pb Se Pb Se Pb Se Pb Se Pb Se Pb Se Pb Se Pb Se Pb Se Pb Se Pb Se Pb Se Pb Se Pb Se Pb Se Pb Se Pb Se Pb Se Pb Se Pb Se Pb Se Si Ti Si Si Ti Si Si Ti Si Si Ti Si Si Ti Si Si Ti Si Si Ti Si Si Ti Si Si Ti Si Si Ti Si Si Ti Si Si Ti Si Si Ti Si Si Ti Si Si Ti Si Si Ti Si Si Ti Si Si Ti Si Si Ti Si Si Ti Si Si Ti Si Si Ti Si Si Ti Si Si Ti Si Si Ti Si Si Ti Si Si Ti Si Si Ti Si Si Ti Si Si Ti Si", "substrate_atoms": 88, "positions_from_the_learned_potential_A": [[-8.69, -5.95, 6.65], [-8.69, -3.16, 6.61], [-6.52, -3.06, 8.55], [-6.52, -6.15, 8.58], [-8.69, -6.12, 10.96], [-8.69, -3.11, 10.96], [-6.52, -3.07, 13.04], [-6.52, -6.14, 13.04], [-8.69, -6.14, 15.21], [-8.69, -3.07, 15.21], [-6.52, -3.07, 17.39], [-6.52, -6.14, 17.39], [-8.69, -6.14, 19.56], [-8.69, -3.07, 19.56], [-6.52, -3.07, 21.73], [-6.52, -6.14, 21.73], [-8.67, -6.13, 23.94], [-8.68, -3.09, 23.9], [-6.53, -3.07, 26.14], [-6.47, -6.17, 26.01], [-8.39, -6.4, 28.46], [-8.69, -3.13, 28.31], [-4.34, -5.95, 6.65], [-4.35, -3.16, 6.61], [-2.18, -3.06, 8.55], [-10.86, -6.15, 8.58], [-4.34, -6.12, 10.96], [-4.34, -3.11, 10.96], [-2.17, -3.07, 13.04], [-2.17, -6.14, 13.04], [-4.35, -6.14, 15.21], [-4.35, -3.07, 15.21], [-2.17, -3.07, 17.39], [-2.17, -6.14, 17.39], [-4.35, -6.14, 19.56], [-4.35, -3.07, 19.56], [-2.17, -3.07, 21.73], [-2.17, -6.14, 21.73], [-4.31, -6.13, 23.92], [-4.34, -3.07, 23.93], [-2.1, -3.07, 26.14], [-10.83, -6.16, 26.11], [-4.27, -5.72, 28.1], [-4.3, -2.83, 28.2], [-8.69, -12.09, 6.65], [-8.69, -9.3, 6.61], [-6.52, -9.21, 8.55], [-2.17, -0.01, 8.58], [-8.69, -12.26, 10.96], [-8.69, -9.25, 10.96], [-6.52, -9.22, 13.04], [-2.17, 0.0, 13.04], [-4.35, 0.0, 15.21], [-8.69, -9.22, 15.21], [-6.52, -9.22, 17.39], [-6.52, -12.29, 17.39], [-8.69, -12.29, 19.56], [-8.69, -9.22, 19.56], [-6.52, -9.22, 21.73], [-2.17, 0.0, 21.73], [-4.37, -0.04, 23.91], [-8.76, -9.24, 24.12], [-6.48, -9.18, 26.23], [-2.03, -0.0, 26.07], [-8.66, -12.13, 28.17], [-8.91, -9.2, 28.12], [-4.34, -12.09, 6.65], [-4.35, -9.3, 6.61], [-10.87, -9.21, 8.55], [-6.52, -0.01, 8.58], [-4.34, -12.26, 10.96], [-4.34, -9.25, 10.96], [-10.86, -9.22, 13.04], [-6.52, 0.0, 13.04], [0.0, 0.0, 15.21], [-4.35, -9.22, 15.21], [-10.86, -9.22, 17.39], [-10.86, -12.29, 17.39], [-4.35, -12.29, 19.56], [-4.35, -9.22, 19.56], [-10.86, -9.22, 21.73], [-6.52, 0.0, 21.73], [-8.69, -0.01, 23.89], [-4.43, -9.21, 23.86], [-10.98, -9.19, 26.05], [-6.57, -0.02, 26.02], [-8.69, -0.32, 28.14], [-4.76, -9.13, 29.07], [-4.04, -7.39, 41.39], [-10.97, -10.44, 40.8], [-4.53, -9.29, 40.01], [-11.01, -7.97, 39.67], [-4.52, -6.75, 38.84], [-11.02, -10.46, 38.09], [-4.51, -9.21, 37.52], [-11.03, -7.98, 36.84], [-4.51, -6.76, 36.12], [-11.03, -10.44, 35.5], [-4.51, -9.21, 34.8], [-11.04, -7.99, 34.05], [-4.5, -6.75, 33.52], [-11.03, -10.43, 32.75], [-4.39, -4.25, 32.06], [-11.07, -8.04, 31.53], [-4.53, -6.76, 30.79], [-10.55, -11.28, 30.25], [-8.39, -4.93, 41.39], [-6.63, -7.98, 40.8], [-8.87, -6.83, 40.01], [-6.67, -5.52, 39.67], [-8.87, -4.29, 38.84], [-6.68, -8.0, 38.09], [-8.86, -6.75, 37.52], [-6.68, -5.53, 36.84], [-8.86, -4.3, 36.12], [-6.68, -7.98, 35.5], [-8.86, -6.76, 34.77], [-6.67, -5.51, 34.16], [-8.86, -4.29, 33.48], [-6.67, -8.01, 32.82], [-8.9, -1.84, 31.93], [-6.82, -5.69, 31.76], [-8.82, -4.27, 30.71], [-6.66, -8.03, 30.2], [-4.04, -2.48, 41.39], [-2.28, -5.52, 40.8], [-4.53, -4.38, 40.01], [-2.32, -3.06, 39.67], [-4.52, -1.83, 38.84], [-2.33, -5.54, 38.09], [-4.51, -4.3, 37.52], [-2.34, -3.07, 36.84], [-4.51, -1.84, 36.12], [-2.34, -5.53, 35.5], [-4.5, -4.29, 34.78], [-2.33, -3.07, 34.05], [-4.5, -1.85, 33.5], [-2.33, -5.53, 32.82], [-8.79, -11.65, 31.99], [-2.31, -3.07, 31.45], [-4.46, -1.84, 30.7], [-2.15, -5.82, 30.3], [-8.39, -0.02, 41.39], [-6.63, -3.06, 40.8], [-8.87, -1.92, 40.01], [-6.67, -0.6, 39.67], [-4.52, -11.67, 38.84], [-6.68, -3.08, 38.09], [-8.86, -1.84, 37.52], [-6.68, -0.61, 36.84], [-4.51, -11.67, 36.12], [-6.68, -3.07, 35.5], [-8.85, -1.84, 34.76], [-6.68, -0.61, 34.09], [-4.51, -11.67, 33.51], [-6.69, -3.08, 32.75], [-4.52, -9.2, 32.09], [-6.78, -0.77, 31.62], [-4.48, -11.5, 30.79], [-5.99, -4.13, 30.31], [-8.39, -9.85, 41.39], [-2.28, -0.6, 40.8], [-8.87, -11.75, 40.01], [-6.67, -10.43, 39.67], [-8.87, -9.21, 38.84], [-2.33, -0.63, 38.09], [-8.86, -11.67, 37.52], [-6.68, -10.44, 36.84], [-8.86, -9.22, 36.12], [-2.34, -0.61, 35.5], [-8.86, -11.67, 34.77], [-6.68, -10.44, 34.06], [-8.86, -9.22, 33.51], [-2.33, -0.62, 32.83], [-8.92, -6.82, 31.92], [-6.72, -10.42, 31.52], [-8.86, -9.22, 30.7], [-2.28, -0.45, 30.31]], "relaxed_positions_A": [[-8.69, -5.95, 6.65], [-8.69, -3.16, 6.61], [-6.52, -3.06, 8.55], [-6.52, -6.15, 8.58], [-8.69, -6.12, 10.96], [-8.69, -3.11, 10.96], [-6.52, -3.07, 13.04], [-6.52, -6.14, 13.04], [-8.69, -6.14, 15.21], [-8.69, -3.07, 15.21], [-6.52, -3.07, 17.39], [-6.52, -6.14, 17.39], [-8.69, -6.14, 19.56], [-8.69, -3.07, 19.56], [-6.52, -3.07, 21.73], [-6.52, -6.14, 21.73], [-8.67, -6.12, 23.91], [-8.69, -3.06, 23.88], [-6.53, -3.04, 26.1], [-6.5, -6.13, 25.98], [-8.31, -6.38, 28.48], [-8.65, -3.11, 28.26], [-4.34, -5.95, 6.65], [-4.35, -3.16, 6.61], [-2.18, -3.06, 8.55], [-10.86, -6.15, 8.58], [-4.34, -6.12, 10.96], [-4.34, -3.11, 10.96], [-2.17, -3.07, 13.04], [-2.17, -6.14, 13.04], [-4.35, -6.14, 15.21], [-4.35, -3.07, 15.21], [-2.17, -3.07, 17.39], [-2.17, -6.14, 17.39], [-4.35, -6.14, 19.56], [-4.35, -3.07, 19.56], [-2.17, -3.07, 21.73], [-2.17, -6.14, 21.73], [-4.3, -6.12, 23.92], [-4.32, -3.05, 23.91], [-2.08, -3.07, 26.11], [-10.83, -6.13, 26.13], [-4.29, -5.71, 28.07], [-4.32, -2.77, 28.16], [-8.69, -12.09, 6.65], [-8.69, -9.3, 6.61], [-6.52, -9.21, 8.55], [-2.17, -0.01, 8.58], [-8.69, -12.26, 10.96], [-8.69, -9.25, 10.96], [-6.52, -9.22, 13.04], [-2.17, 0.0, 13.04], [-4.35, 0.0, 15.21], [-8.69, -9.22, 15.21], [-6.52, -9.22, 17.39], [-6.52, -12.29, 17.39], [-8.69, -12.29, 19.56], [-8.69, -9.22, 19.56], [-6.52, -9.22, 21.73], [-2.17, 0.0, 21.73], [-4.37, -0.04, 23.89], [-8.76, -9.22, 24.12], [-6.5, -9.14, 26.2], [-1.99, 0.04, 26.06], [-8.59, -12.1, 28.12], [-8.96, -9.12, 28.12], [-4.34, -12.09, 6.65], [-4.35, -9.3, 6.61], [-10.87, -9.21, 8.55], [-6.52, -0.01, 8.58], [-4.34, -12.26, 10.96], [-4.34, -9.25, 10.96], [-10.86, -9.22, 13.04], [-6.52, 0.0, 13.04], [0.0, 0.0, 15.21], [-4.35, -9.22, 15.21], [-10.86, -9.22, 17.39], [-10.86, -12.29, 17.39], [-4.35, -12.29, 19.56], [-4.35, -9.22, 19.56], [-10.86, -9.22, 21.73], [-6.52, 0.0, 21.73], [-8.67, 0.01, 23.88], [-4.44, -9.19, 23.86], [-10.99, -9.18, 26.04], [-6.56, -0.01, 26.01], [-8.7, -0.31, 28.15], [-4.76, -9.07, 29.06], [-4.05, -7.42, 41.46], [-10.98, -10.46, 40.86], [-4.53, -9.31, 40.08], [-11.02, -8.0, 39.73], [-4.53, -6.77, 38.91], [-11.03, -10.48, 38.15], [-4.52, -9.23, 37.58], [-11.04, -8.01, 36.9], [-4.52, -6.78, 36.18], [-11.04, -10.47, 35.57], [-4.52, -9.24, 34.83], [-11.05, -8.02, 34.06], [-4.52, -6.77, 33.55], [-11.03, -10.47, 32.75], [-4.37, -4.24, 32.05], [-11.05, -8.02, 31.48], [-4.52, -6.77, 30.82], [-10.5, -11.33, 30.24], [-8.4, -4.96, 41.46], [-6.63, -8.0, 40.86], [-8.88, -6.86, 40.08], [-6.67, -5.54, 39.73], [-8.87, -4.32, 38.91], [-6.68, -8.02, 38.15], [-8.86, -6.78, 37.58], [-6.69, -5.55, 36.9], [-8.86, -4.32, 36.18], [-6.69, -8.01, 35.57], [-8.87, -6.78, 34.79], [-6.69, -5.54, 34.18], [-8.86, -4.31, 33.49], [-6.67, -8.01, 32.82], [-8.91, -1.87, 31.95], [-6.81, -5.7, 31.75], [-8.79, -4.27, 30.7], [-6.66, -8.04, 30.16], [-4.05, -2.5, 41.46], [-2.29, -5.54, 40.86], [-4.53, -4.4, 40.08], [-2.33, -3.08, 39.73], [-4.53, -1.86, 38.91], [-2.34, -5.56, 38.15], [-4.52, -4.32, 37.58], [-2.35, -3.09, 36.9], [-4.52, -1.86, 36.18], [-2.35, -5.55, 35.57], [-4.52, -4.32, 34.8], [-2.34, -3.09, 34.07], [-4.5, -1.88, 33.51], [-2.34, -5.56, 32.85], [-8.77, -11.64, 32.01], [-2.3, -3.1, 31.38], [-4.46, -1.87, 30.71], [-2.2, -5.67, 30.29], [-8.4, -0.04, 41.46], [-6.63, -3.08, 40.86], [-8.88, -1.94, 40.08], [-6.67, -0.62, 39.73], [-4.53, -11.69, 38.91], [-6.68, -3.11, 38.15], [-8.86, -1.86, 37.58], [-6.69, -0.63, 36.9], [-4.52, -11.7, 36.18], [-6.69, -3.09, 35.57], [-8.86, -1.86, 34.79], [-6.68, -0.64, 34.12], [-4.51, -11.69, 33.55], [-6.69, -3.11, 32.75], [-4.51, -9.22, 32.11], [-6.77, -0.8, 31.62], [-4.46, -11.57, 30.84], [-5.98, -4.13, 30.27], [-8.4, -9.87, 41.46], [-2.29, -0.63, 40.86], [-8.88, -11.77, 40.08], [-6.67, -10.45, 39.73], [-8.87, -9.23, 38.91], [-2.34, -0.65, 38.15], [-8.86, -11.69, 37.58], [-6.69, -10.46, 36.9], [-8.86, -9.24, 36.18], [-2.35, -0.63, 35.57], [-8.87, -11.7, 34.79], [-6.69, -10.46, 34.09], [-8.87, -9.24, 33.52], [-2.34, -0.64, 32.84], [-8.93, -6.81, 31.87], [-6.7, -10.45, 31.46], [-8.87, -9.25, 30.71], [-2.28, -0.46, 30.27]], "largest_force_eV_per_A": 0.029}, "notes_on_the_results": {"warnings": ["Spin–orbit coupling may close or invert PbSe's gap, so its edges may be out by a few tenths of an eV.", "The Fermi level has reached r²SCAN's own conduction band, whose carriers hold it back, so the barriers are less sure. The edges are read just behind the relaxed atoms.", "The joined cell has rearranged, moving an atom of Si in TiSi₂ by 1.3 Å, and another search could end elsewhere.", "The comparison with measurements had no search of the whole zone, and took every spin–orbit shift from r²SCAN, so it doesn't test how the edges of PbSe are found here."], "why_null": "Values of electron_barrier_eV, hole_barrier_eV and interface_dipole_eV that aren't known to be sound are left out."}, "run_times": ["structure search with the learned potential PET-MAD and D3 (178 atoms): 408 s on 16 vCPUs (AMD EPYC).", "r²SCAN+rVV10 potentials and edges of a bulk crystal in our DFT code (2 atoms): 4 s on 16 vCPUs (AMD EPYC).", "HSE06 band edges of a bulk crystal in our DFT code (2 atoms): 6 s on 16 vCPUs (AMD EPYC).", "r²SCAN+rVV10 relaxation of a slab in our DFT code, 3 runs (88 to 178 atoms): 88 to 874 s each on 16 vCPUs (AMD EPYC, Intel Xeon).", "r²SCAN+rVV10 single point of a slab in our DFT code (178 atoms): 378 s on 60 vCPUs (AMD EPYC).", "r²SCAN+rVV10 single point of a slab in our DFT code, 2 runs (88 to 90 atoms): 115 to 200 s each on 16 vCPUs (Intel Xeon).", "HSE06 band edges of PbSe, at listed points and over the zone, in our DFT code (2 atoms): 9 s on 16 vCPUs (Intel Xeon).", "HSE06 band edges of PbSe over the zone, without and with spin–orbit coupling, each started from r²SCAN, in our DFT code (2 atoms): 41 s on 16 vCPUs (Intel Xeon)."]}